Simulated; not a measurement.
{"film": "amorphous In–Zn oxide (In:Zn = 1:5)", "defect": "an oxygen vacancy", "series": "Oxygen vacancies in amorphous In–Zn oxide (In:Zn = 1:5), from site to site", "method": "Plane-wave PAW DFT in our DFT code, at the one k-point (¼, ¼, ¼) and at the film's own fixed lattice. r²SCAN found the structures, with the middle of a smooth cutoff at 330 eV in the searches and then at 540 eV. HSE06, DD-PBE0 and HISS are single points at those structures, at 510 eV. DD-PBE0 has 1/ε∞ = 0.253 of exact exchange, by the film's calculated ε∞, and HISS is a double range-separated hybrid. An even number of electrons was relaxed without spin, and then tested for a lower magnetic state in r²SCAN, but in the hybrids only at saddles with a narrow gap. \"HSE06, relaxed\" is no single point, but has each structure converged again in HSE06. At each charge DFT relaxed starting structures about the site, and for a full shell that stayed there a learned potential proposed more. The lowest form at the site was taken, which needn't be the lowest in the cell. Where hops were searched, it then settled, step by step, into any lower minimum that it reaches with its electrons kept, either over less than 0.2 eV or, if that minimum is no hop away, by a way no higher than its lowest hop. Values are for the settled form unless they say otherwise. A vacancy lies at that O site of the perfect film which is left over when all O are matched to those by the least movement, so it can move while trapped electrons stay on some of the same metals. An ionised one often settles at another site, and its main level then includes that move. Annealing, which wasn't done, would let an ionised one find lower sites and the glass close up further about it, and so raise its levels. A hop moves an O or H by over 1.5 Å to another site, or changes what an H is bonded to. It keeps any trapped electrons at every minimum and saddle on its way, and in r²SCAN has a barrier back of at least 0.15 eV. Its barrier is r²SCAN's highest saddle over the start, with no zero-point energy or correction for images. Where it has several, those within 0.1 eV of that one were tested too, and some lower ones, as where its prefactor is large. Its rate adds the waiting time over any of them that lengthens the wait by a quarter or more in some method. An untested one may still be the slowest. A rate is along that one way, and counts no time in any minimum but the start. A hop's end may fall further. A single hop may be undone, so these aren't the activation energies of diffusion. Climbing-image nudged elastic bands (NEBs) ran towards the likeliest neighbouring minima. A saddle was sought at each hump, and any that converged was relaxed down both sides, until saddles, or NEBs with no hump, joined the two ends, or a few rounds had run. The lowest hops found are given, with each sort of end in turn. Rates are from harmonic transition-state theory with quantum modes and no thermal expansion, times Skodje and Truhlar's tunnelling factor for a parabolic barrier. A prefactor is one saddle's rate divided by exp(−barrier/kT), so it includes the zero-point energy, which the barrier leaves out. Every method's rate has r²SCAN's prefactor, in which any other mode within 15 cm⁻¹ of zero counts as 15. The modes are the whole cell's, at the lower cutoff. Structures and charges are r²SCAN's. In, Ga and Zn count as bonded to O within 2.65, 2.35 and 2.5 Å, and to H within 2.45, 2.2 and 2.25. A bond to O is broken or made if it passes that by 0.15 Å on both sides. Coordinates are in Å from the O, the vacant site, the H or the middle of two H.", "film's_making": "The film is modelled by 6 cubic, periodic and stoichiometric cells of 150 atoms, with no surface and no hydrogen of their own. A learned potential cooled each from a melt, at 30 K/ps from 1,900 to 700 K, at no pressure. Most compositions were cooled more slowly, but those like this one then tend to crystallise. 2 more of this film's cells were dropped for beginning to crystallise. r²SCAN relaxed the cells to zero pressure, though a cube keeps a shear stress of about 1 GPa, and aged them: it put a vacancy (neutral, and +2) or a proton at each O, or a hydride beside each metal atom, relaxed, undid that and relaxed again, and kept any form that was over 0.04 eV lower with no O–O or metal–metal bond. A wider search can still find lower ones. A sputtered or ALD film isn't made so, and its structure may differ.", "known_errors": "At 34 sites r²SCAN's search was repeated with twice the effort and another seed. Of their 50 lowest barriers, 37 stayed within 0.05 eV. The rest moved by a median of 24%, and three several-fold, mostly as the defect began in another form. At the full cutoff and with opposite finite differences, 12 hops' r²SCAN prefactors moved by 0.08 of a decade (root mean square; 20%), but the harmonic approximation itself wasn't tested. Converged again in cells eight times as large, in r²SCAN at the lower cutoff, 61 barriers moved by 0.10 eV (root mean square; 12% of their mean), and most where the defect rearranges the film widely. Nine more had saddles whose filled level lay over r²SCAN's conduction edge or within 0.3 eV of it, and at least four of those ionised. Even with their electrons kept at the defect, the nine fell by 25% on average (17% in HSE06 at those structures), and two by over 75%. At the same structures, 31 r²SCAN barriers differed in VASP by 0.05 eV (root mean square; 6%). Against the RPA at the same structures, 36 barriers of defects with H were on average 12% lower in r²SCAN, and 7 to 8% in HSE06 and DD-PBE0, while HISS's scattered by 12%. For 24 of bare vacancies, the root mean square difference was 5% in HSE06 and DD-PBE0, 10% in r²SCAN and 14% in HISS. ", "lab_check": "We found no measured barrier or rate that is known to be this defect's, so these values are unchecked. Models of films' anneals and transistors' drift that were built on like calculations have missed their tests against measurements.", "cell": {"atoms": "In12 Zn60 O78", "side_Å": 12.24, "film's_density_g/cm³": 5.92}, "site": "cell 3, site 128 (In2Zn2), an O that was chosen at random, apart from its cell's others", "charges": [{"charge": "+2", "start": {"vacant_O_site_in_the_perfect_film": {"its_metals_(and_how_many_O_each_has)": "Zn at 1.98 Å (4 O), Zn at 2.01 Å (4 O), In at 2.16 Å (5 O), In at 2.23 Å (5 O)", "Bader_charge_e": -1.28, "electron's_potential_energy_over_the_mean_at_O_eV": -0.19}}, "search": "20 relaxations at neighbouring places, 81 NEBs and 80 saddles", "hops": [{"hop": "the vacancy moves", "saddles_on_the_way": 3, "at_the_highest": "a rearrangement on the way", "film's_change": {"furthest_move": "O by 1.90 Å", "move_over_0.5_Å": "3 O and 2 Zn", "bonds_broken": "1 In–O and 2 Zn–O", "bonds_made": "2 In–O and 2 Zn–O"}, "saddle": {"its_unstable_mode_moves_most": "O", "moving_O's_metals": "Zn at 1.92 Å (4 O), Zn at 1.96 Å (4 O), Zn at 2.13 Å (4 O), Zn at 2.46 Å (4 O)", "atoms_within_3.5_Å_of_the_moving_O_xyz": "O 0.00 0.00 0.00; Zn -0.29 0.99 -1.63; Zn -1.32 1.01 1.05; Zn 1.74 -1.17 0.38; Zn -0.67 -2.37 0.08; Zn 1.74 1.69 0.79; O 0.53 -2.21 1.59; O 1.40 0.73 -2.51; O -3.00 0.46 -0.04; O 2.82 0.15 1.28; O -0.76 2.82 -1.20; O -1.88 -0.14 2.55; O 1.95 -2.19 -1.30; Zn -0.31 -1.19 2.99", "imaginary_wavenumber_cm⁻¹": 137}, "end": {"metals_about_the_emptied_site": "Zn4"}, "end_over_the_start_eV": {"r²SCAN": -0.07, "HSE06": -0.07, "DD-PBE0": -0.07, "HISS": -0.03, "HSE06, relaxed": -0.07}, "barrier_eV": {"r²SCAN": 0.23, "HSE06": 0.24, "DD-PBE0": 0.24, "HISS": 0.3, "HSE06, relaxed": 0.24}, "barrier's_range_across_methods": {"eV": 0.07, "percent_of_their_mean": 27}, "zero-point_change_eV": -0.02, "other_saddles_that_slow_it": [{"over_r²SCAN's_highest_eV": {"r²SCAN": -0.05, "HSE06": -0.05, "DD-PBE0": -0.05, "HISS": -0.06}, "imaginary_wavenumber_cm⁻¹": 52, "zero-point_change_eV": -0.01, "prefactor_THz": {"100 °C": 6.3, "250 °C": 6.4, "400 °C": 6.4}}, {"over_r²SCAN's_highest_eV": {"r²SCAN": -0.12, "HSE06": -0.1, "DD-PBE0": -0.1, "HISS": -0.12}, "imaginary_wavenumber_cm⁻¹": 128, "zero-point_change_eV": -0.02, "prefactor_THz": {"100 °C": 7.3, "250 °C": 7.1, "400 °C": 7.0}}], "rates": {"100 °C": {"prefactor_THz": 15.0, "log10_of_the_rate_per_second": {"r²SCAN": 9.9, "HSE06": 9.7, "DD-PBE0": 9.7, "HISS": 9.0, "HSE06, relaxed": 9.8}, "range_in_decades": 0.9}, "250 °C": {"prefactor_THz": 15.0, "log10_of_the_rate_per_second": {"r²SCAN": 10.7, "HSE06": 10.5, "DD-PBE0": 10.5, "HISS": 10.1, "HSE06, relaxed": 10.6}, "range_in_decades": 0.6}, "400 °C": {"prefactor_THz": 15.0, "log10_of_the_rate_per_second": {"r²SCAN": 11.1, "HSE06": 11.0, "DD-PBE0": 11.0, "HISS": 10.6, "HSE06, relaxed": 11.0}, "range_in_decades": 0.5}}, "notes": ["Its rates count the other saddles given too, while the barrier and the prefactor beside them are those of r²SCAN's highest alone. A height over it is from single points at both saddles, as the search left them, with spin tested only at a narrow gap. Relaxed HSE06 takes HSE06's."]}, {"hop": "the vacancy moves", "saddles_on_the_way": 7, "at_the_highest": "a rearrangement on the way", "film's_change": {"furthest_move": "O by 2.26 Å", "move_over_0.5_Å": "5 O and 7 Zn", "bonds_broken": "2 In–O and 9 Zn–O", "bonds_made": "1 In–O and 8 Zn–O"}, "saddle": {"its_unstable_mode_moves_most": "O", "moving_O's_metals": "Zn at 1.90 Å (3 O), Zn at 2.00 Å (5 O), In at 2.05 Å (5 O)", "atoms_within_3.5_Å_of_the_moving_O_xyz": "O 0.00 0.00 0.00; Zn -1.43 0.59 1.11; Zn 1.72 1.01 -0.17; In 0.25 -1.66 -1.17; O 1.19 2.35 1.26; O 0.86 -2.77 0.54; O -2.13 0.80 -1.91; In -0.28 1.46 -2.60; O 2.88 -0.83 -0.62; O 0.55 -0.53 -3.00; O -1.94 2.39 0.71; Zn 1.23 -1.85 2.25; O 1.63 1.87 -1.97; O -1.10 0.39 2.97; Zn 0.64 1.30 2.85", "imaginary_wavenumber_cm⁻¹": 32}, "end": {"metals_about_the_emptied_site": "In2Zn2"}, "end_over_the_start_eV": {"r²SCAN": 0.02, "HSE06": 0.01, "DD-PBE0": 0.01, "HISS": -0.03, "HSE06, relaxed": 0.01}, "barrier_eV": {"r²SCAN": 0.5, "HSE06": 0.49, "DD-PBE0": 0.49, "HISS": 0.51}, "barrier's_range_across_methods": {"eV": 0.02, "percent_of_their_mean": 3}, "zero-point_change_eV": 0.0, "other_saddles_that_slow_it": [{"over_r²SCAN's_highest_eV": {"r²SCAN": -0.03, "HSE06": -0.05, "DD-PBE0": -0.05, "HISS": -0.13}, "imaginary_wavenumber_cm⁻¹": 30, "zero-point_change_eV": 0.04, "prefactor_THz": {"100 °C": 2.9, "250 °C": 3.6, "400 °C": 4.0}}], "rates": {"100 °C": {"prefactor_THz": 26.0, "log10_of_the_rate_per_second": {"r²SCAN": 6.0, "HSE06": 6.4, "DD-PBE0": 6.4, "HISS": 6.5}, "range_in_decades": 0.5}, "250 °C": {"prefactor_THz": 29.0, "log10_of_the_rate_per_second": {"r²SCAN": 7.9, "HSE06": 8.2, "DD-PBE0": 8.2, "HISS": 8.4}, "range_in_decades": 0.5}, "400 °C": {"prefactor_THz": 30.0, "log10_of_the_rate_per_second": {"r²SCAN": 9.0, "HSE06": 9.2, "DD-PBE0": 9.2, "HISS": 9.4}, "range_in_decades": 0.4}}, "notes": ["At the saddle, a run in relaxed HSE06 failed.", "Its rates count the other saddle given too, while the barrier and the prefactor beside them are those of r²SCAN's highest alone. A height over it is from single points at both saddles, as the search left them, with spin tested only at a narrow gap."]}, {"hop": "the vacancy moves", "saddles_on_the_way": 5, "film's_change": {"furthest_move": "O by 2.97 Å", "move_over_0.5_Å": "4 O and 6 Zn", "bonds_broken": "1 In–O and 8 Zn–O", "bonds_made": "1 In–O and 7 Zn–O"}, "saddle": {"its_unstable_mode_moves_most": "Zn", "moving_O's_metals": "Zn at 2.00 Å (4 O), In at 2.01 Å (4 O), Zn at 2.25 Å (5 O)", "atoms_within_3.5_Å_of_the_moving_O_xyz": "O 0.00 0.00 0.00; Zn 0.19 -1.18 -1.60; In -1.60 0.11 1.21; Zn 1.31 1.50 1.05; Zn -0.25 1.51 -2.00; O 1.02 2.29 -0.86; O 1.89 -1.99 -0.84; O 0.53 0.15 -3.14; O -3.17 1.04 0.17; Zn 0.86 -3.30 0.21; O -1.32 1.08 2.98; O 1.73 0.74 2.87; In 3.38 -0.64 -0.15", "imaginary_wavenumber_cm⁻¹": 70}, "end": {"metals_about_the_emptied_site": "InZn3"}, "end_over_the_start_eV": {"r²SCAN": -0.23, "HSE06": -0.19, "DD-PBE0": -0.19, "HISS": -0.17, "HSE06, relaxed": -0.34}, "barrier_eV": {"r²SCAN": 0.53, "HSE06": 0.54, "DD-PBE0": 0.54, "HISS": 0.6, "HSE06, relaxed": 0.53}, "barrier's_range_across_methods": {"eV": 0.07, "percent_of_their_mean": 13}, "zero-point_change_eV": -0.02, "rates": {"100 °C": {"prefactor_THz": 38.0, "log10_of_the_rate_per_second": {"r²SCAN": 6.4, "HSE06": 6.3, "DD-PBE0": 6.3, "HISS": 5.5, "HSE06, relaxed": 6.4}, "range_in_decades": 1.0}, "250 °C": {"prefactor_THz": 38.0, "log10_of_the_rate_per_second": {"r²SCAN": 8.5, "HSE06": 8.4, "DD-PBE0": 8.4, "HISS": 7.8, "HSE06, relaxed": 8.4}, "range_in_decades": 0.7}, "400 °C": {"prefactor_THz": 38.0, "log10_of_the_rate_per_second": {"r²SCAN": 9.6, "HSE06": 9.6, "DD-PBE0": 9.6, "HISS": 9.1, "HSE06, relaxed": 9.6}, "range_in_decades": 0.5}}}], "notes": ["The search also has a saddle that r²SCAN converged from a structure to which HSE06 had carried a higher one."]}, {"charge": "0", "start": {"vacant_O_site_in_the_perfect_film": {"its_metals_(and_how_many_O_each_has)": "Zn at 1.98 Å (4 O), Zn at 2.01 Å (4 O), In at 2.16 Å (5 O), In at 2.23 Å (5 O)", "Bader_charge_e": -1.28, "electron's_potential_energy_over_the_mean_at_O_eV": -0.19}, "trapped_electrons": {"of_the_highest_filled_level": "In with 3 O has 19% (and gains 0.75 e), Zn with 3 O has 12% (and gains 0.28 e), Zn with 4 O has 5% (and gains 0.10 e)", "closest_of_those_metals": "In–Zn at 2.77 Å, against 3.43 in the perfect film"}}, "search": "14 relaxations at neighbouring places, 19 NEBs and 15 saddles", "ionising": "It can give electrons to the conduction band. In r²SCAN the lowest such way found has its top 0.36 eV over the start. That is only an upper bound, and has no rate, since the band lies well over its true edge at this k-point. That way is lower than any hop that was found at this charge, so in r²SCAN it would probably ionise first.", "hops": [{"hop": "the vacancy moves", "saddles_on_the_way": 1, "at_the_highest": "a rearrangement on the way", "film's_change": {"furthest_move": "O by 3.71 Å", "move_over_0.5_Å": "2 O, 4 Zn and 2 In", "bonds_broken": "2 In–O and 5 Zn–O", "bonds_made": "3 In–O and 5 Zn–O"}, "saddle": {"its_unstable_mode_moves_most": "O", "moving_O's_metals": "Zn at 1.91 Å (3 O), In at 2.03 Å (5 O), Zn at 2.20 Å (5 O), Zn at 2.49 Å (4 O)", "atoms_within_3.5_Å_of_the_moving_O_xyz": "O 0.00 0.00 0.00; Zn 1.24 0.70 1.27; In -1.74 -0.82 0.66; Zn -0.69 0.14 -2.08; Zn 0.28 2.47 -0.20; O -1.65 -1.59 -1.40; O 0.35 1.80 -2.05; O 2.73 0.41 0.03; O -1.55 -0.10 2.61; Zn -0.19 -2.50 -2.29; In 2.96 -1.57 -0.58; In 2.40 1.49 -1.99", "imaginary_wavenumber_cm⁻¹": 88}, "end": {"trapped_electrons": {"of_the_highest_filled_level": "Zn with 3 O has 12% (and gains 0.50 e), Zn with 3 O has 11% (and gains 0.35 e), Zn with 3 O has 10% (and gains 0.29 e)", "closest_of_those_metals": "Zn–Zn at 2.43 Å, against 3.00 in the perfect film"}, "metals_about_the_emptied_site": "InZn3"}, "end_over_the_start_eV": {"r²SCAN": -0.34, "HSE06": -0.21, "DD-PBE0": -0.21, "HISS": -0.13, "HSE06, relaxed": -0.21}, "barrier_eV": {"r²SCAN": 1.81, "HSE06": 1.92, "DD-PBE0": 1.93, "HISS": 2.06, "HSE06, relaxed": 1.92}, "barrier's_range_across_methods": {"eV": 0.25, "percent_of_their_mean": 13}, "zero-point_change_eV": -0.03, "rates": {"100 °C": {"prefactor_THz": 64.0, "log10_of_the_rate_per_second": {"HSE06": -12.2, "DD-PBE0": -12.3, "HISS": -14.0, "HSE06, relaxed": -12.1}, "range_in_decades": 1.9}, "250 °C": {"prefactor_THz": 63.0, "log10_of_the_rate_per_second": {"HSE06": -4.7, "DD-PBE0": -4.8, "HISS": -6.0, "HSE06, relaxed": -4.7}, "range_in_decades": 1.3}, "400 °C": {"prefactor_THz": 63.0, "log10_of_the_rate_per_second": {"HSE06": -0.6, "DD-PBE0": -0.7, "HISS": -1.6, "HSE06, relaxed": -0.6}, "range_in_decades": 1.0}}, "notes": ["At the saddle, in r²SCAN, the highest filled level lies over the conduction edge or within 0.3 eV of it, so in a larger cell the band may take its electrons."]}], "notes": ["At the start, in r²SCAN, the highest filled level lies over the conduction edge or within 0.3 eV of it, so in a larger cell the band may take its electrons."]}], "note_on_the_runs": "A run of rough relaxations has up to four, with the time of all and the steps of the longest.", "run_times": ["rough r²SCAN relaxations of a search, in our DFT code, 11 runs (149 atoms): 113 to 849 s each on 4 vCPUs (AMD EPYC, Intel Xeon).", "rough r²SCAN bands, with their saddles and descents, in our DFT code, 38 runs (149 atoms): 99 to 3,070 s each on 8 vCPUs (AMD EPYC, Intel Xeon).", "rough r²SCAN bands, with their saddles and descents, in our DFT code, 62 runs (149 atoms): 89 to 2,485 s each on 4 vCPUs (AMD EPYC, Intel Xeon).", "r²SCAN saddle search and single point, in our DFT code, 7 runs (149 atoms): 164 to 303 s each on 8 vCPUs (AMD EPYC, Intel Xeon).", "HSE06 saddle search and single point, in our DFT code, 4 runs (149 atoms): 21 to 62 s each on one H100.", "a rough r²SCAN saddle and its descents, in our DFT code (149 atoms): 231 s on 4 vCPUs (AMD EPYC).", "single points in HSE06, DD-PBE0, HISS, with the search for lower states, in our DFT code, 8 runs (149 atoms): 33 to 93 s each on one H100.", "r²SCAN relaxation and single point, in our DFT code, 4 runs (149 atoms): 120 to 349 s each on 8 vCPUs (AMD EPYC, Intel Xeon).", "HSE06 relaxation and single point, in our DFT code, 4 runs (149 atoms): 19 to 28 s each on one H100.", "the whole cell's rough r²SCAN force constants, by finite differences, in our DFT code, 9 runs (149 atoms): 130 to 192 s each on one H100.", "single points in r²SCAN, HSE06, DD-PBE0, HISS, with the search for lower states, in our DFT code, 5 runs (149 atoms): 35 to 48 s each on one H100."]}